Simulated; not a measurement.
{"formula": "InAtBr2", "space_group": "C2/m", "property": "Bader charges", "method": {"name": "r²SCAN+rVV10, with Bader's analysis of the density", "program": "our DFT code", "known_error": "In our tests on over 100 crystals, our DFT code's and VASP's mean charges of an element differed by 0.01 e in the median, and by about 0.3 e at most, in perchlorates, where our DFT code's match a calculation with all the electrons."}, "notes": ["A Bader charge is not an oxidation state: in a salt it's usually smaller, and in an alloy it also counts how the atoms share the space.", "Our own script averages the atoms' charges, and gives any maximum of the density on a bond between two like atoms of a non-metal or metalloid to those atoms.", "The values leave out spin–orbit coupling.", "The remaining notes are on the crystal's structure and ground state.", "Nearly all the compounds of At from which the hull is built are copies of like elements' compounds, so a missing competing phase is likelier than usual.", "Spin–orbit coupling, left out unless a result names it, is strong in At. In our r²SCAN tests it raised four astatides' formation energies by 0.2 eV per At atom, lowered KAtF₄'s by as much, and narrowed the astatides' gaps by up to 0.9 eV.", "The gap of a halide in r²SCAN+rVV10 is typically 25 to 35% too narrow, by our tests.", "With spin–orbit coupling a gap in r²SCAN+rVV10 is usually too narrow, so it needn't be nearer the real one than the gap without."], "structure": {"cell": {"a": 6.785, "b": 12.531, "c": 6.784, "beta": 104.19}, "sites": [["In", "4g", 0, 0.1668, 0], ["At", "4i", 0.2297, 0, 0.2735], ["Br", "8j", 0.2283, 0.3193, 0.2346]], "relaxed_in": "r²SCAN+rVV10", "starting_structure": "a guess, made by putting other elements into another crystal's structure, with its cell estimated from like compounds, by learned potentials and a fit to DFT's volumes"}, "values": {"mean_charges_e": {"In": 1.35, "At": -0.27, "Br": -0.54}, "mean_basin_volumes_Å3": {"In": 16.6, "At": 48.9, "Br": 37.0}}, "ground_state": {"method": "r²SCAN+rVV10", "program": "our DFT code", "energy_above_hull_meV_per_atom": 3, "magnetic_order": "none"}, "run_times": {"this_property": ["Our DFT code, r²SCAN+rVV10 single point with Bader charges (8 atoms, 160 k-points): 47 s on 4 vCPUs (Intel Xeon)."]}}